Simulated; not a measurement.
{"formula": "LaPdAu", "space_group": "P-62m", "property": "Bader charges", "method": {"name": "r²SCAN, with Bader's analysis of the density", "program": "our DFT code", "known_error": "In our tests on over 100 crystals, our DFT code's and VASP's mean charges of an element differed by 0.01 e in the median, and by about 0.3 e at most, in perchlorates, where our DFT code's match a calculation with all the electrons."}, "notes": ["Sites are numbered by element in the order of the structure's list, and are given only where an element's atoms differ by 0.05 e or more.", "A Bader charge is not an oxidation state: in a salt it's usually smaller, and in an alloy it also counts how the atoms share the space.", "Our own script averages the atoms' charges, and gives any maximum of the density on a bond between two like atoms of a non-metal or metalloid to those atoms.", "Electrons between the atoms, as in an electride, count as an atom's unless the density has a maximum there.", "The values leave out spin–orbit coupling."], "caution": "The crystal's structure or ground state is in some doubt; see the notes after the results.", "structure": {"cell": {"a": 7.786, "c": 3.862}, "sites": [["La", "3f", 0.3808, 0, 0], ["Pd", "1a", 0, 0, 0], ["Pd", "2d", "1/3", "2/3", 0.5], ["Au", "3g", 0.7265, 0, 0.5]], "relaxed_in": "r²SCAN", "starting_structure": "a guess, made by putting other elements into another crystal's structure, and relaxing or resizing it with learned potentials"}, "values": {"mean_charges_e": {"La": 1.59, "Pd": -0.73, "Au": -0.86}, "charges_of_unlike_sites_e": {"Pd1": -0.38, "Pd2": -0.9}, "mean_basin_volumes_Å3": {"La": 20.9, "Pd": 21.4, "Au": 25.2}}, "ground_state": {"method": "r²SCAN", "program": "our DFT code", "energy_above_hull_meV_per_atom": 0, "magnetic_order": "none"}, "notes_on_the_results": {"notes": ["The remaining notes are on the crystal's structure and ground state.", "Learned potentials relaxed some other structures of this formula and put them higher, and DFT didn't calculate them, so one may still be lower."]}, "run_times": {"this_property": ["Our DFT code, r²SCAN single point with Bader charges (9 atoms, 637 k-points): 32 s on 4 vCPUs (AMD EPYC)."]}}